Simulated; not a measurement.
{"formula": "Ti2Ir3Sn2", "space_group": "R3m", "property": "orbital make-up of the electronic states", "method": {"name": "r²SCAN, with Löwdin's projections of the states", "program": "our DFT code", "known_error": "In our tests on 61 crystals, our DFT code and VASP agreed within 0.05 eV on a centre and 1 point on a share nine times in ten, but another choice of orbitals often changes a share by 10 to 60% of itself, and typically moves a centre by 0.1 eV, or by 0.3 for an early metal's d and 0.7 for a metal's p."}, "notes": ["Our DFT code projects the states on free atoms' orbitals, made orthogonal by Löwdin's method, and our own script averages over energy, so counts and shares are approximate.", "A shell's centre is the mean energy of the middle 80% of its filled states, over all its element's atoms, and its marks are the means around their 10% and 90% points. Its count includes its share of the bonds, so a formally empty shell has one too.", "Energies are from the Fermi level, and states are counted down to −12 eV, or −17 for Ti 3d, Sn 5s and Sn 5p. A shell may have gaps between its marks, so its centre is a mean and needn't be a level. Weight in a distant band can pull a mark far out, and the centre too.", "Densities of states are of both spins, and are converged to about 5%, except beside narrow peaks and in dips. Those at the Fermi level are averaged over about 0.1 eV, so beside a steep edge they take in its tail.", "The rest of the states lies in shells that aren't named, such as most elements' outer s, or in no orbital, as between the atoms. Most metals' empty p shells aren't projected on, so their neighbours' counts and shares take in part of that weight.", "These states are calculated without spin–orbit coupling, which would split Ir 5d and Sn 5p.", "The remaining notes are on the crystal's structure and ground state.", "The magnetic orders were compared without spin–orbit coupling, which is strong on Ir, and can change which is lowest."], "caution": "The crystal's structure or ground state is in some doubt; see the notes after the results.", "structure": {"cell": {"a": 4.414, "c": 21.591}, "sites": [["Ti", "3a", 0, 0, 0], ["Ti", "3a", 0, 0, 0.4929], ["Ir", "3a", 0, 0, 0.1238], ["Ir", "3a", 0, 0, 0.6197], ["Ir", "3a", 0, 0, 0.8697], ["Sn", "3a", 0, 0, 0.2532], ["Sn", "3a", 0, 0, 0.742]], "relaxed_in": "r²SCAN", "starting_structure": "a guess, made by putting other elements into another crystal's structure, and relaxing or resizing it with learned potentials"}, "values": {"filled_shells": {"Ti 3d": {"electrons_per_atom": 2.8, "centre_eV": -2.97, "lower_mark_eV": -5.9, "upper_mark_eV": -0.8}, "Ir 5d": {"electrons_per_atom": 8.1, "centre_eV": -3.85, "lower_mark_eV": -5.9, "upper_mark_eV": -2.1}, "Sn 5s": {"electrons_per_atom": 1.4, "centre_eV": -9.23, "lower_mark_eV": -10.8, "upper_mark_eV": -4.0}, "Sn 5p": {"electrons_per_atom": 2.9, "centre_eV": -4.67, "lower_mark_eV": -7.1, "upper_mark_eV": -1.7}}, "states_at_the_fermi_level_per_eV_per_atom": 0.73, "mean_states_per_eV_per_atom_in_ranges_from_the_fermi_level": {"−1.5 to 0 eV": 0.23, "−0.3 to 0 eV": 0.48, "0 to 0.3 eV": 0.78, "0 to 1.5 eV": 1.36}, "shares_at_the_fermi_level_percent": {"Ti 3d": 46, "Ir 5d": 40, "Sn 5p": 9, "Sn 5s": 1, "the rest": 4}, "states_at_the_fermi_level_per_eV_per_atom_of_its_element": {"Ti 3d": 1.16, "Ir 5d": 0.69, "Sn 5s": 0.03, "Sn 5p": 0.23}}, "ground_state": {"method": "r²SCAN", "program": "our DFT code", "energy_above_hull_meV_per_atom": 44, "magnetic_order": "ferromagnetic"}, "notes_on_the_results": {"notes": ["Within 1.5 eV of the Fermi level the density of states, per eV and atom and averaged over about 0.1 eV, is highest (1.68) at +0.85 eV. Within 1.5 eV of the Fermi level it is lowest (0.002) at −0.50 eV.", "The remaining notes are on the crystal's structure and ground state.", "DFT often gives a metal weak moments that the real one lacks, so this one's may not be real."]}, "run_times": {"this_property": ["Our DFT code, r²SCAN single point with density of states (7 atoms, 10×10×10 k-mesh, 18×18×18 k-mesh for the density of states, spin-polarised): 2.2 min on 16 vCPUs (Intel Xeon)."]}}